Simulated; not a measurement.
{"property": "how strain changes a point defect's energies", "host": "In0.5Ga0.5As ordered in (001) planes", "formula": "InGaAs2", "defect": "Cu on a site of Ga", "symbol": "Cu_Ga", "method": "Plane-wave PAW DFT, in a supercell of 256 sites with one k-point away from Γ, Gaussian smearing of 0.01 eV and no symmetry, at 0 K and without vibrations, dispersion or spin–orbit coupling. Each charge starts from its own lowest site, structure and spin, which a search of many sites, rebonded shapes and random moves had found in r²SCAN and HSE06, without strain. HSE06 relaxed the atoms to 0.005 eV/Å without strain, and to 0.01 at each strain of the series. DD-r²SCAN and r²SCAN each moved the atoms again, without strain. Each method has its own lattice and elastic constants, and its cutoff's middle is 390 eV in HSE06, 450 eV in DD-r²SCAN and 450 eV in r²SCAN. DD-r²SCAN is a dielectric-dependent global hybrid on r²SCAN, whose 8.0% of exact exchange is the inverse of r²SCAN's optical permittivity. Each relaxed cell was searched for lower electronic states, with an open shell's net spin held. A strained one starts from the unstrained structure and magnetic order, so another form may come lower under strain. Dipoles come from the stress less the perfect supercell's, averaged over the defect's own symmetry. Charged formation energies have Kumagai and Oba's correction, with r²SCAN's static permittivity and its slope in the strain. Their dipoles take the band edge's own slope, in place of the program's estimated offset.", "known_error": "Against measurements, and as a share of their mean size, HSE06 missed the volumes of 12 dopants in Si, Ge, GaAs and diamond by 20% on average, the pressure shifts of 16 levels in Si, Ge, GaAs and InP by 19%, and the traceless dipoles of 6 defects in Si and diamond by 26%, with every clear sign right. Most of those levels' shifts are largely the band's own. No other host was checked, and so no oxide or nitride.", "definitions": "Strain and stress are positive in tension. The conventional cell's a lies along x and its b in the plane of x and y, and tensors are listed as xx, yy, zz, yz, xz and xy. The elastic dipole is minus the formation energy's slope in the strain, with the atoms' chemical potentials fixed. The relaxation volume is that energy's slope in the pressure, where 1 Å³ is 6.24 meV/GPa. It's the crystal's change of volume at a fixed number of sites. An atom's listed neighbours are only its nearest, and may leave out bonds that are over about a tenth longer. This ordered cell's [1 0 0] is zinc blende's [1 1 0]. A charged defect's values depend on where its electrons go, and have the Fermi level tied to the valence band's top unless they name the conduction band. Where a strain splits either edge, dipoles and slopes take its mean, while the series takes the highest valence state and the lowest conduction one. Under biaxial strain the crystal is a film on the named plane with a free face, and under uniaxial stress a bar along the named direction with free sides, both by linear elasticity. The values hold only for the printed form and its copies under the host's symmetry. Any form on an unlike site or along an unlike bond wasn't strained, though it can lie close in energy and have slopes of the other sign.", "notes": [], "host_crystal": {"space_group": "P-4m2", "a_b_c_Å": {"HSE06": [4.16, 4.16, 5.926], "DD-r²SCAN": [4.144, 4.144, 5.91], "r²SCAN": [4.153, 4.153, 5.922]}, "volume_per_atom_Å3": {"HSE06": 25.64, "DD-r²SCAN": 25.38, "r²SCAN": 25.54}, "bulk_modulus_GPa": {"HSE06": 64, "DD-r²SCAN": 66, "r²SCAN": 64}, "elastic_constants_in_HSE06_GPa": {"C11": 119, "C12": 24, "C13": 47, "C33": 100, "C44": 47, "C66": 25}, "band_gap_eV": {"HSE06": 0.61, "DD-r²SCAN": 0.67, "r²SCAN": 0.3}, "gap_under_pressure_meV_per_GPa": {"HSE06": 103.9, "DD-r²SCAN": 99.5, "r²SCAN": 96.0}, "dipole_to_add_per_unit_charge_for_the_conduction_band_in_HSE06_eV": [5.9, 5.9, 8.3, 0.0, 0.0, 0.0]}, "states": [{"charge": -1, "net_spin_μB": 1, "structure_in_HSE06": {"point_group_within_0.04_Å": "-42m", "in_words": "One Cu has 4 As at 2.43 Å, and lies on a site of Ga, which in the perfect crystal has 4 neighbours at a mean 2.49 Å. The largest moments, in μB, are 0.27 on Cu.", "nearest_atoms_Å": ["Cu 0.00 0.00 0.00", "As 2.08 0.00 -1.26", "As 0.00 -2.08 1.26", "As -2.08 0.00 -1.26", "As 0.00 2.08 1.26"]}, "Bader_charges_and_volumes_in_HSE06": "Cu +0.29 e and 16.5 Å³; the perfect host's As -0.83 e and 31.3 Å³; the perfect host's Ga +0.83 e and 17.1 Å³; the perfect host's In +0.84 e and 22.9 Å³", "elastic_dipole_eV": {"HSE06": [-1.5, -1.5, -3.5, 0.0, 0.0, 0.0], "DD-r²SCAN": [-1.8, -1.8, -3.6, 0.0, 0.0, 0.0], "r²SCAN": [-2.0, -2.0, -3.6, 0.0, 0.0, 0.0]}, "relaxation_volume_Å3": {"HSE06": -5.3, "DD-r²SCAN": -5.8, "r²SCAN": -6.3}, "relaxation_volume_with_the_Fermi_level_at_the_conduction_band_Å3": {"HSE06": -22.0, "DD-r²SCAN": -21.7, "r²SCAN": -21.7}, "slopes_of_the_formation_energy": {"meV_per_%_of_biaxial_strain": {"(0 0 1)": {"HSE06": -4, "DD-r²SCAN": 1, "r²SCAN": 5}}, "meV_per_%_of_strain_under_uniaxial_stress": {"[1 0 0]": {"HSE06": -2, "DD-r²SCAN": 0, "r²SCAN": 3}}}}, {"charge": -2, "net_spin_μB": 0, "structure_in_HSE06": {"point_group_within_0.04_Å": "-42m", "in_words": "One Cu has 4 As at 2.41 Å, and lies on a site of Ga, which in the perfect crystal has 4 neighbours at a mean 2.49 Å.", "nearest_atoms_Å": ["Cu 0.00 0.00 0.00", "As 2.03 0.00 -1.30", "As 0.00 -2.03 1.30", "As -2.03 0.00 -1.30", "As 0.00 2.03 1.30"]}, "Bader_charges_and_volumes_in_HSE06": "Cu +0.21 e and 16.5 Å³", "elastic_dipole_eV": {"HSE06": [-3.0, -3.0, 1.6, 0.0, 0.0, 0.0], "DD-r²SCAN": [-3.3, -3.3, 1.4, 0.0, 0.0, 0.0], "r²SCAN": [-3.5, -3.5, 1.1, 0.0, 0.0, 0.0]}, "relaxation_volume_Å3": {"HSE06": -3.8, "DD-r²SCAN": -4.5, "r²SCAN": -5.1}, "relaxation_volume_with_the_Fermi_level_at_the_conduction_band_Å3": {"HSE06": -37.1, "DD-r²SCAN": -36.4, "r²SCAN": -35.9}, "slopes_of_the_formation_energy": {"meV_per_%_of_biaxial_strain": {"(0 0 1)": {"HSE06": 74, "DD-r²SCAN": 80, "r²SCAN": 81}}, "meV_per_%_of_strain_under_uniaxial_stress": {"[1 0 0]": {"HSE06": 36, "DD-r²SCAN": 39, "r²SCAN": 40}}}}], "levels": [{"transition": "(-1/-2)", "notes": ["In r²SCAN it lies outside the gap."], "above_the_valence_band_eV": {"HSE06": 0.47, "DD-r²SCAN": 0.52, "r²SCAN": 0.38}, "growth_of_its_distance_from_the_valence_band_meV_per_GPa": {"HSE06": 9, "DD-r²SCAN": 8, "r²SCAN": 7}, "growth_of_its_distance_from_the_conduction_band_meV_per_GPa": {"HSE06": 94, "DD-r²SCAN": 92, "r²SCAN": 89}}], "agreement_of_the_methods": "Each of the defect's volumes and slopes has 3 methods. Of the 8 that aren't close to zero, they agree on every sign, and their range is a median 8% of the largest size. They agree on the order of the charges' volumes.", "series_in_HSE06": {"hydrostatic_pressure": {"volume_change_%": [-1.5, 0.0, 1.5], "pressure_GPa": [1.0, 0.0, -0.92], "band_gap_eV": [0.708, 0.608, 0.509], "charge_-1": {"change_in_formation_energy_meV": [-33, 0, 31], "mean_distance_from_Cu_to_its_4_nearest_As_Å": [2.412, 2.427, 2.442]}, "charge_-2": {"change_in_formation_energy_meV": [-25, 0, 22], "mean_distance_from_Cu_to_its_4_nearest_As_Å": [2.396, 2.412, 2.428]}, "(-1/-2)_above_the_valence_band_eV": [0.476, 0.467, 0.459]}, "biaxial_strain_on_(0 0 1)": {"strain_%": [-2.0, -1.0, 0.0, 1.0, 2.0], "stress_GPa": [-2.12, -1.02, 0.0, 0.96, 1.85], "volume_change_per_unit_strain": 1.05, "band_gap_eV": [0.675, 0.645, 0.608, 0.566, 0.484], "rise_of_the_valence_top_beyond_its_mean_slope_meV": [7, 2, 0, 1, 41], "what_spin–orbit_coupling_would_add_to_that_rise_meV": [1, 0, 0, 0, -10], "charge_-1": {"change_in_formation_energy_meV": [2, 2, 0, -5, -47], "mean_distance_from_Cu_to_its_4_nearest_As_Å": [2.404, 2.415, 2.427, 2.439, 2.452]}, "charge_-2": {"change_in_formation_energy_meV": [-172, -80, 0, 69, 58], "mean_distance_from_Cu_to_its_4_nearest_As_Å": [2.386, 2.399, 2.412, 2.425, 2.438]}, "(-1/-2)_above_the_valence_band_eV": [0.294, 0.385, 0.467, 0.541, 0.571], "notes": ["At +2%, (-1/-2) lies in the conduction band, so the charge -2 isn't stable in the gap there, though the supercell holds it."]}, "uniaxial_stress_along_[1 0 0]": {"strain_%": [-1.0, 0.0, 1.0], "stress_GPa": [-0.99, 0.0, 0.95], "volume_change_per_unit_strain": 0.52, "band_gap_eV": [0.587, 0.608, 0.552], "rise_of_the_valence_top_beyond_its_mean_slope_meV": [39, 0, 36], "what_spin–orbit_coupling_would_add_to_that_rise_meV": [-29, 0, -25], "charge_-1": {"change_in_formation_energy_meV": [-37, 0, -37], "mean_distance_from_Cu_to_its_4_nearest_As_Å": [2.421, 2.427, 2.433]}, "charge_-2": {"change_in_formation_energy_meV": [-116, 0, -36], "mean_distance_from_Cu_to_its_4_nearest_As_Å": [2.406, 2.412, 2.418]}, "(-1/-2)_above_the_valence_band_eV": [0.389, 0.467, 0.468]}}, "run_times": ["HSE06 relaxation and search for lower states of the perfect supercell, in the DFT code (256 atoms): 104 s on one H200.", "HSE06 relaxation and search for lower states, in the DFT code, 2 runs (256 atoms): 129 to 135 s each on one H200.", "HSE06 relaxations and searches for lower states under strain of the perfect supercell, in the DFT code, 3 runs (256 atoms): 194 to 353 s each on one H200.", "HSE06 relaxations and searches for lower states under strain, in the DFT code, 2 runs (256 atoms): 838 to 923 s each on one H200.", "DD-r²SCAN relaxation and search for lower states of the perfect supercell, in the DFT code (256 atoms): 133 s on one H200.", "DD-r²SCAN relaxation and search for lower states, in the DFT code, 2 runs (256 atoms): 146 to 159 s each on one H200.", "r²SCAN relaxation and search for lower states of the perfect supercell, in the DFT code (256 atoms): 312 s on 32 vCPUs (AMD EPYC).", "r²SCAN relaxation and search for lower states, in the DFT code, 2 runs (256 atoms): 762 to 845 s each on 32 vCPUs (AMD EPYC)."]}